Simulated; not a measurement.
{"series": "Adsorption of the hydrogen halides on α-cristobalite SiO₂(101) with 4.9 F per nm²", "what_changes": "the halogen", "about": "These values are gathered from the members' own records, and the series may have further members that aren't given here. A pair of members is compared in the methods that have both. The methods disagree on it if two put it in opposite orders, each by more than any stated margin, and it's otherwise too close to tell if one is within that margin. Signs are counted likewise. A percentage is null where the mean size is within the margin. Agreement between methods doesn't show that they're right.", "quantities": [{"quantity": "adsorption energy, in eV", "methods_and_checks": ["Plane-wave PAW DFT, with one adsorbate in a periodic slab's cell. A learned potential proposed the poses, r²SCAN+rVV10 relaxed the best, and the other functionals took its lowest structure, which they relaxed again on metals and left as it was elsewhere, so another form may be lower in them. Each value is for the lowest structure found in which the adsorbate stays whole, counted from the clean slab and the free adsorbate, and is negative for binding. A member that reacted in every start, or in effect in its lowest structure, is missing. Reactions weren't searched for and no barrier was calculated, so a member with no remark on a lower product may be only metastable too. Members can also differ in their cell, as each one's coverage shows, and unlike surfaces in their slab's thickness and in how fully they're ended."], "members": [{"member": "HF", "note": "0.6 per nm²; hydrogen-bonded; its class is unchecked against measurements", "r²SCAN+rVV10": -0.27, "rev-vdW-DF2": -0.19, "RPBE-D3": -0.16, "HSE06-D3": -0.17, "ωB97M-V": -0.22}, {"member": "HCl", "note": "0.6 per nm²; no bond to the surface; its class is unchecked against measurements", "r²SCAN+rVV10": -0.23, "rev-vdW-DF2": -0.19, "RPBE-D3": -0.2, "HSE06-D3": -0.22, "ωB97M-V": -0.22}, {"member": "HBr", "note": "0.6 per nm²; no bond to the surface; its class is unchecked against measurements", "r²SCAN+rVV10": -0.24, "rev-vdW-DF2": -0.19, "RPBE-D3": -0.22, "HSE06-D3": -0.25, "ωB97M-V": -0.23}], "agreement": {"margin": 0.05, "all methods": {"on_each_member's_sign": {"agree": 3, "disagree": 0}, "on_each_pair's_order": {"agree": 0, "disagree": 0, "too_close_to_tell": 3}}, "rev-vdW-DF2 against r²SCAN+rVV10": {"on_each_member's_sign": {"agree": 3, "disagree": 0}, "on_each_pair's_order": {"agree": 0, "disagree": 0, "too_close_to_tell": 3}, "mean_difference": 0.0567, "mean_absolute_difference_as_percent_of_the_mean_size": 23.0, "mean_absolute_difference_in_changes_between_members_as_percent_of_their_mean_size": null}, "RPBE-D3 against r²SCAN+rVV10": {"on_each_member's_sign": {"agree": 3, "disagree": 0}, "on_each_pair's_order": {"agree": 0, "disagree": 0, "too_close_to_tell": 3}, "mean_difference": 0.0533, "mean_absolute_difference_as_percent_of_the_mean_size": 21.6, "mean_absolute_difference_in_changes_between_members_as_percent_of_their_mean_size": null}, "HSE06-D3 against r²SCAN+rVV10": {"on_each_member's_sign": {"agree": 3, "disagree": 0}, "on_each_pair's_order": {"agree": 0, "disagree": 0, "too_close_to_tell": 3}, "mean_difference": 0.0333, "mean_absolute_difference_as_percent_of_the_mean_size": 16.2, "mean_absolute_difference_in_changes_between_members_as_percent_of_their_mean_size": null}, "ωB97M-V against r²SCAN+rVV10": {"on_each_member's_sign": {"agree": 3, "disagree": 0}, "on_each_pair's_order": {"agree": 0, "disagree": 0, "too_close_to_tell": 3}, "mean_difference": 0.0233, "mean_absolute_difference_as_percent_of_the_mean_size": 9.5, "mean_absolute_difference_in_changes_between_members_as_percent_of_their_mean_size": null}}}]}